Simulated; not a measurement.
{"title": "Electromigration barriers: the Mo interstitial in Mo3Si", "crystal": {"formula": "Mo3Si", "structure": "A15", "space group": "Pm-3n (223)", "r²SCAN conventional cell's edges in Å, and its angles": [4.884, 4.884, 4.884, 90.0, 90.0, 90.0]}, "method": "Plane-wave PAW DFT in our DFT code, in a periodic cell of 128 sites, at the perfect crystal's lattice at 0 K, with no spin–orbit coupling or zero-point energy. The learned potential PET-MAD proposed the starting structures, and gives none of the values. Structures and vibrations are r²SCAN's, without spin, with 0.25 eV of Gaussian smearing and k-points about 0.23 Å⁻¹ apart. Energies are single points on an interpolated mesh that is three times as fine, extrapolated from 0.15 eV of smearing to none, each with a search for lower electronic and magnetic states at 0.32 Å⁻¹. PBEsol and RPBE take those structures, scaled to their own volumes of the crystal. The smooth cutoff's middle is 450 eV in r²SCAN and 360 eV in the others. Each energy is corrected to zero pressure, by r²SCAN's stress and bulk modulus. The vibrations of form 2 were run separately, in 10 minutes on an H100, and aren't among its listed runs.", "lab_check": "This method missed its lab check. The main method differed from the measured values of 12 energies of vacancies' formation and migration by 12% on average; 5 elements' activation energies of self-diffusion by 3% on average; 5 elements' diffusion coefficients at high temperatures by a factor of 6.9 on average (all too low); 7 tracers' activation energies in compounds by 27% on average (5 too high); and 4 tracers' diffusion coefficients in compounds by a factor of 110 on average (all too low). Those are in Al, Co, Cu, Mo, MoSi2, Ni2Si, Ni3Al, NiAl, TiAl and W, and we found no firm value for Ru, Rh or Ir. Only the compounds' tracers were outside our limits. Compounds were taken as exactly stoichiometric, though a slight excess of one element can move their energies by more than these misses.", "our_tests": "In r²SCAN, in five or six crystals of high symmetry, cells of over twice the size moved 24 single defects' formation energies by 2% on average (0.13 eV at most), and 10 vacancies' barriers by 2% (0.08 eV). One of those cells' 9 searches for an interstitial missed its lowest form, by 0.2 eV. Denser k-points moved such energies by under 1% on average, and prefactors by up to threefold. A second search, on another potential, repeated 20 of 20 defects' barriers, and VASP's single points differed on 13 by under 1% on average (0.04 eV at most). A search can still miss a lower form or route. ", "about": "As this defect travels it carries 1 Mo atom with it. A migration barrier is the highest saddle of the lowest route found on which the defect advances without end, over the lowest form that has the same atoms, which needn't lie on that route. How much it carries depends on its number too, so the activation energy adds its formation energy, with atoms taken from or given to the bulk. That is an effective energy at 300 °C, with the chemical potentials that the bulk's single defects set at the exact composition. Rates are from classical harmonic transition-state theory, with the forms in equilibrium with each other, and are poor for barriers under about 0.15 eV. All methods use r²SCAN's vibrations of all the free atoms, in which any mode under 1.0 THz counts as that, but for a saddle's unstable one. Diffusion is that of a walk on the listed hops. A hop with no prefactor of its own takes that of r²SCAN's limiting one, and a form with no vibrations of its own takes the entropy of r²SCAN's lowest. The walk's count of parallel paths can be threefold off. The temperatures stand for a working chip, an accelerated test and the hottest step in making its wiring, at zero pressure. The current's force isn't calculated here. Lengths are in Å, volumes in Å³, charges in e and moments in μB. Bader charges are rough, and are left out where the program found their basins unstable. In r²SCAN the Mo interstitial rests at 0 K as Mo on Si's site and Si interstitial, which is 0.19 eV lower, and its barrier counts from there.", "search": {"about": "The potential tried the extra atom's hops, alone and in exchange with a neighbour. The defect could have at most two further misplaced atoms or empty sites, within about 5 Å. It sought no saddle over 7 eV. r²SCAN screened the likely hops by single points, and refined the lowest routes by climbing-image elastic bands.", "on the potential": {"forms": 3, "elastic bands": 114}, "in r²SCAN": {"single points": 5, "relaxations": 3, "elastic bands": 2}}, "effective formation energy of its lowest form, eV": {"r²SCAN": 7.7, "PBEsol": 7.55, "RPBE": 6.96, "spread": "0.74 eV, or 10% of their mean size"}, "supercell": [[9.7678, 9.7678, 0.0], [9.7678, 0.0, 9.7678], [9.7678, 0.0, -9.7678]], "perfect crystal, in r²SCAN": {"Si": {"mean Bader charge": -0.62, "mean Bader volume": 14.5}, "Mo": {"mean Bader charge": 0.21, "mean Bader volume": 14.6}}, "forms, with energies over each method's lowest": [{"form": 1, "energy, eV": {"r²SCAN": 0.0, "PBEsol": 0.0, "RPBE": 0.0}, "in r²SCAN": {"parts": [{"part": "Mo on Si's site", "neighbours": {"Si": "1 at 2.42", "Mo": "1 at 2.67, 4 at 2.73, 1 at 2.77, 2 at 2.79, 1 at 2.87, 1 at 2.89, 1 at 2.91"}, "Bader charge": -0.02, "Bader volume": 15.0}, {"part": "Si interstitial", "neighbours": {"Mo": "1 at 2.30, 1 at 2.41, 2 at 2.42, 1 at 2.51, 1 at 2.57, 1 at 2.78, 1 at 2.92", "Si": "1 at 2.37"}, "Bader charge": -0.4, "Bader volume": 12.5}], "dumbbell": "Si and Mo share Mo's site, 2.30 Å apart along about ⟨011⟩.", "the parts' distances from each other, from an antisite's lattice site": [2.33], "other atoms far off any site, with that distance": [["Mo", 1.39]], "structure": {"elements, in order": "Si32Mo97", "positions": [[-0.0112, -0.0495, -0.0324], [7.3315, 2.4496, -2.4494], [4.8735, -0.0048, -4.8891], [7.3095, 2.4832, 2.4353], [4.8891, -0.0021, -0.008], [17.0932, 2.4349, -2.4413], [4.8568, 0.0103, 4.8927], [17.0911, 7.3173, -7.327], [4.8624, 4.8943, 0.0051], [12.2156, 2.4307, -2.3962], [9.7711, 0.0056, -4.8943], [12.2084, 2.4635, 2.4532], [9.7652, 0.0211, -0.0066], [12.2147, 2.4104, 7.2576], [9.7692, 0.0762, 4.9112], [12.2103, 7.3662, -2.339], [9.635, 4.7688, -4.6981], [12.2047, 7.308, 2.4531], [9.7662, 4.8905, 0.0287], [21.9722, 7.3129, -2.4421], [9.7798, 4.8911, 4.8585], [17.1065, 2.4607, 2.4425], [14.6419, -0.0063, 0.0119], [17.1278, 7.333, -2.4317], [14.739, 4.8519, -4.8807], [17.0086, 7.3252, 2.4034], [14.6793, 4.8804, 0.0555], [17.1016, 7.322, 7.3202], [14.6525, 4.8806, 4.8694], [22.1127, 7.5373, 2.3112], [19.4491, 4.9043, -0.1422], [10.9783, 4.2958, -8.0205], [19.4457, 2.3389, 1.1441], [9.7601, 2.4566, -6.1086], [22.025, 3.6173, -0.174], [2.4451, 1.1759, -0.0662], [3.6566, -0.0416, 2.4401], [10.9606, -0.0514, -7.3395], [14.6532, 2.4313, 6.0981], [4.8933, 2.434, -1.2353], [17.07, 3.6669, 4.8882], [7.3281, 1.2176, -4.8854], [8.5507, 0.0068, -2.4457], [6.1183, 0.0123, -2.4463], [4.9001, 2.4481, 1.2007], [14.6872, 2.4497, -6.0811], [7.3131, 3.6725, -0.0061], [7.323, 1.2346, -0.0174], [8.4947, 0.1024, 2.4084], [6.0792, 0.0285, 2.4379], [14.6566, 2.4378, -3.6365], [14.657, 2.4294, -1.201], [17.1079, 3.6722, -4.8764], [7.318, 1.2371, 4.8938], [8.5328, -0.0146, 7.3162], [15.864, -0.0069, -2.4285], [24.4384, 7.3286, 1.2181], [14.6891, 7.3402, -6.0692], [26.8535, 8.5367, -0.0093], [7.3141, 6.1035, -0.002], [8.5313, 4.886, 2.4423], [15.8289, 4.8873, -7.3355], [9.7827, 2.4154, -3.6507], [9.7679, 2.4466, -1.2094], [12.2643, 3.65, -4.746], [12.2042, 1.2032, -4.8352], [13.4304, -0.0111, -2.4301], [10.9876, -0.0042, -2.4343], [9.7609, 2.4683, 1.2144], [9.7518, 2.4599, 3.6485], [12.2172, 3.656, 0.0411], [12.2139, 1.2299, 0.0089], [13.4334, 0.0481, 2.4434], [10.9471, 0.0657, 2.4276], [9.77, 2.4526, 6.081], [19.5317, 2.4052, -1.2697], [12.2199, 3.6532, 4.8719], [12.2145, 1.1865, 4.8583], [3.6796, -0.0121, -2.4606], [10.9867, -0.0209, 7.3011], [19.5727, 7.2967, 6.0519], [9.7621, 7.3051, -1.2472], [21.9411, 8.4788, 4.8559], [12.5091, 6.0542, -4.5054], [13.4891, 4.8551, -2.3098], [11.0292, 4.8727, -2.3525], [9.7497, 7.3188, 1.2124], [19.529, 7.3219, -6.1091], [12.2102, 8.5344, 0.0212], [12.2251, 6.0928, 0.0372], [13.4492, 4.8816, 2.4537], [10.9895, 4.889, 2.4453], [19.5387, 7.3302, -3.6737], [19.544, 7.3358, -1.2328], [21.9734, 8.537, -4.8823], [12.2114, 6.0979, 4.8723], [13.4437, 4.8875, 7.2851], [20.769, 4.8807, -2.4854], [14.6664, 2.4419, 1.2306], [14.6677, 2.4401, 3.6647], [17.087, 3.6502, -0.0088], [17.0726, 1.1995, -0.0138], [8.5394, -0.0093, -7.3279], [15.8749, 0.0064, 2.442], [14.7441, 7.3595, -3.6201], [14.673, 7.3272, -1.2007], [17.1146, 8.5552, -4.8858], [17.1071, 6.1163, -4.878], [18.3186, 4.8806, -2.4792], [15.8965, 4.8771, -2.4195], [14.6547, 7.3226, 1.2296], [14.649, 7.3286, 3.6777], [17.0934, 8.5683, -0.007], [17.1002, 6.1138, -0.0055], [18.4117, 4.9249, 2.4237], [15.919, 4.8717, 2.4515], [14.6345, 7.3225, 6.1142], [24.4115, 7.3225, -1.2251], [17.0122, 8.587, 4.9144], [17.059, 6.1384, 4.8972], [8.5478, 4.884, -2.3997], [15.8731, 4.8834, 7.3273], [19.4898, 7.4016, 1.206], [19.2361, 7.642, 3.6206], [21.9679, 8.5583, -0.032], [21.9487, 6.0855, -0.0072], [13.3502, 4.9251, -7.2717], [20.8009, 5.8672, 3.4246], [12.2496, 2.361, -7.3131]]}}}, {"form": 2, "energy, eV": {"r²SCAN": 0.03, "PBEsol": 0.01, "RPBE": 0.05}, "in r²SCAN": {"parts": ["Mo on Si's site", {"part": "Si interstitial", "neighbours": {"Si": "1 at 2.23", "Mo": "3 at 2.27, 1 at 2.40, 3 at 2.78"}}], "the parts' distances from each other, from an antisite's lattice site": [2.43], "its vibrations' entropy over form 1's, with thermal expansion, in k": -0.1, "its share of these defects at 300 °C": 0.14}}, {"form": 3, "energy, eV": {"r²SCAN": 0.19, "PBEsol": 0.2, "RPBE": 0.28}, "in r²SCAN": {"parts": [{"part": "Mo interstitial", "neighbours": {"Si": "1 at 2.28, 1 at 2.57", "Mo": "3 at 2.32, 3 at 2.84"}}]}}], "hops, with energies likewise": [{"hop": 1, "from form": 3, "to form": 3, "moves": ["Mo goes 0.69 Å along about ⟨11-1⟩"], "saddle, eV": {"r²SCAN": 0.3, "PBEsol": 0.25, "RPBE": 0.34}}, {"hop": 2, "from form": 3, "to form": 3, "moves": ["Mo goes 1.26 Å, from off the sites to Mo's site", "Mo goes 1.26 Å, from Mo's site to off the sites"], "saddle, eV": {"r²SCAN": 0.78, "PBEsol": 0.74, "RPBE": 0.8}, "r²SCAN Vineyard prefactor from form 1, THz": 1.9}], "directions": {"in any direction": {"the hops in one period of r²SCAN's route, each in some orientation and sense": [2, 2, 2, 1], "limiting hop": {"r²SCAN": 2, "PBEsol": 2, "RPBE": 2}, "migration barrier, eV": {"r²SCAN": 0.78, "PBEsol": 0.74, "RPBE": 0.8, "spread": "0.06 eV, or 8% of their mean size"}, "form 1 isn't on this route, whose barrier from its own lowest form is, in eV": {"r²SCAN": 0.59, "PBEsol": 0.54, "RPBE": 0.52}, "activation energy, with its formation, eV": {"r²SCAN": 8.47, "PBEsol": 8.29, "RPBE": 7.76, "spread": "0.71 eV, or 9% of their mean size"}, "r²SCAN migration volume": 0.0, "rates": {"r²SCAN unstable mode, i THz": 3.0, "r²SCAN Vineyard prefactor from form 1, in the fixed cell, THz": 1.9, "prefactor with thermal expansion, as used, THz": 1.9, "log10 of the passages over one such saddle each way, per second, over the number of defects in the lowest form": {"100 °C": {"r²SCAN": 1.8, "PBEsol": 2.3, "RPBE": 1.5, "spread": 0.8}, "300 °C": {"r²SCAN": 5.5, "PBEsol": 5.8, "RPBE": 5.2, "spread": 0.6}, "400 °C": {"r²SCAN": 6.5, "PBEsol": 6.8, "RPBE": 6.3, "spread": 0.5}}}, "log10 of the defect's own diffusion coefficient at 300 °C, in cm²/s": {"r²SCAN": -10.3, "PBEsol": -10.0, "RPBE": -10.5}, "limiting saddle, in r²SCAN": {"moving atoms": [{"element": "Mo", "off the straight line": 0.34, "neighbours": {"Mo": "1 at 2.20, 1 at 2.42, 1 at 2.48, 1 at 2.65, 1 at 2.73, 1 at 2.78", "Si": "1 at 2.34, 1 at 2.56"}, "Bader charge": -0.19, "Bader volume": 14.2}, {"element": "Mo", "off the straight line": 0.19, "neighbours": {"Mo": "1 at 2.20, 1 at 2.42, 1 at 2.48, 1 at 2.65, 1 at 2.73, 1 at 2.78", "Si": "1 at 2.34, 1 at 2.56"}, "Bader charge": -0.19, "Bader volume": 14.2}], "structure": {"elements, in order": "Si32Mo97", "positions": [[12.3974, 2.7158, -7.4596], [-0.059, 0.0388, -0.0818], [7.3195, 2.4435, -2.442], [4.8955, -0.0042, -4.8975], [7.3203, 2.4115, 2.4508], [4.9093, 0.0141, -0.0044], [17.113, 2.4369, -2.4259], [4.9093, -0.0176, 4.8917], [17.0415, 7.3124, -7.3093], [4.864, 4.8804, 0.001], [12.2147, 2.4813, -2.3798], [9.7088, -0.0421, -4.7987], [12.2002, 2.4121, 2.4411], [9.7749, 0.0008, 0.0027], [12.2037, 2.4267, 7.3325], [9.775, -0.0043, 4.8846], [12.2147, 7.283, -2.5008], [9.7669, 4.9544, -4.8511], [12.3974, 7.0485, 2.579], [9.7669, 4.8101, -0.0295], [21.9715, 7.3377, -2.4452], [9.764, 4.8431, 4.8946], [17.0415, 2.452, 2.4287], [14.6634, 0.0006, 0.0169], [17.113, 7.3275, -2.4546], [14.6466, 4.8841, -4.8803], [17.0881, 7.3529, 2.4365], [14.6466, 4.8803, -0.0003], [17.0874, 7.3208, 7.3293], [14.6319, 4.884, 4.8862], [21.9681, 7.3522, 2.4462], [19.5319, 4.9213, -0.0073], [19.4698, 2.5609, 1.2326], [9.5309, 2.6725, -6.0634], [21.9652, 3.6922, -0.0415], [2.4372, 1.227, 0.018], [3.7035, -0.0016, 2.4437], [11.065, -0.9338, -7.9067], [14.6374, 2.4415, 6.1046], [4.8801, 2.4421, -1.2298], [17.0325, 3.6944, 4.906], [7.3012, 1.2424, -4.8728], [8.5517, 0.0081, -2.4327], [6.1144, 0.0, -2.4486], [4.9242, 2.4462, 1.2124], [14.6759, 2.4521, -6.0708], [7.3171, 3.6481, -0.008], [7.3297, 1.2129, -0.0037], [8.5545, -0.0017, 2.4436], [6.1123, -0.0017, 2.4437], [14.6971, 2.4555, -3.6325], [14.6625, 2.4423, -1.2079], [17.095, 3.654, -4.8715], [7.3278, 1.2157, 4.8964], [8.5517, -0.0115, 7.3201], [15.8824, -0.0035, -2.4319], [24.417, 7.3339, 1.2184], [14.6568, 7.3314, -6.1049], [26.837, 8.522, -0.0077], [7.2647, 6.07, -0.0187], [8.5129, 4.7961, 2.455], [15.8655, 4.8739, -7.3218], [9.752, 2.4609, -3.6446], [9.767, 2.4287, -1.2188], [12.2032, 3.6444, -4.8854], [12.3496, 1.2114, -4.6439], [13.4591, -0.0148, -2.3934], [11.009, 0.0001, -2.4225], [9.7547, 2.4173, 1.2286], [9.7627, 2.414, 3.6725], [12.2108, 3.6704, 0.015], [12.2189, 1.2183, 0.0056], [13.4428, -0.0017, 2.4437], [10.9942, -0.0018, 2.4436], [9.7662, 2.4325, 6.1129], [19.5427, 2.4497, -1.2103], [12.2099, 3.636, 4.8968], [12.2106, 1.2111, 4.8752], [3.6912, 0.0113, -2.4871], [11.009, -0.0036, 7.3098], [19.5349, 7.3356, 6.106], [9.7521, 7.3035, -1.2359], [21.9867, 8.5461, 4.8817], [12.2108, 6.094, -4.8955], [13.4383, 4.8821, -2.4403], [10.9825, 4.8821, -2.4403], [9.531, 7.0921, 1.1829], [19.4698, 7.2034, -6.1132], [12.3497, 8.5529, -0.2369], [12.2031, 6.12, 0.0048], [13.4367, 4.8012, 2.4447], [10.9544, 4.8128, 2.4437], [19.5426, 7.3146, -3.6703], [19.534, 7.3318, -1.2256], [21.9728, 8.5373, -4.8987], [12.1974, 6.0721, 4.9288], [13.4205, 4.8822, 7.3276], [20.7503, 4.8822, -2.4403], [14.6567, 2.4329, 1.2244], [14.6491, 2.4305, 3.6689], [17.0867, 3.6767, -0.004], [17.1018, 1.2233, 0.0124], [8.5685, -0.0017, -7.3242], [15.8964, -0.0017, 2.4437], [14.6625, 7.322, -3.6726], [14.6972, 7.3089, -1.248], [17.1019, 8.541, -4.8929], [17.0867, 6.0877, -4.8766], [18.313, 4.8822, -2.4403], [15.8781, 4.8822, -2.4403], [14.6759, 7.3122, 1.1903], [14.6921, 7.3182, 3.675], [17.0956, 8.5487, -0.0091], [17.0949, 6.1104, -0.0091], [18.2807, 4.9684, 2.4321], [15.8654, 4.8905, 2.4412], [14.648, 7.3223, 6.1171], [24.4053, 7.3228, -1.2173], [17.0975, 8.5515, 4.891], [17.0849, 6.1163, 4.8953], [8.5245, 4.8822, -2.4403], [15.852, 4.8822, 7.3276], [19.5305, 7.3504, 1.2148], [19.5225, 7.3471, 3.6586], [21.9784, 8.5533, 0.0121], [21.9777, 6.1283, -0.0095], [13.4368, 4.9632, -7.3252], [20.7223, 4.9516, 2.4435], [1.2967, 0.9305, 3.0262]]}}}}, "for reference, copper's vacancy, calculated alike": {"migration barrier, eV": {"r²SCAN": 0.81, "PBEsol": 0.82, "RPBE": 0.69}, "activation energy, with its formation, eV": {"r²SCAN": 1.96, "PBEsol": 2.07, "RPBE": 1.68}}, "run_times": ["r²SCAN relaxation of the crystal, and its stresses in each functional, in our DFT code (8 atoms): 29 s on 16 vCPUs (AMD EPYC).", "r²SCAN relaxation in our DFT code (128 atoms): 15 s on 16 vCPUs (AMD EPYC).", "r²SCAN single point, with a search for lower electronic states, in our DFT code, 6 runs (128 to 129 atoms): 24 to 33 s each on one H200.", "PBEsol single point, with a search for lower electronic states, in our DFT code, 6 runs (128 to 129 atoms): 14 to 26 s each on one H200.", "RPBE single point, with a search for lower electronic states, in our DFT code, 6 runs (128 to 129 atoms): 16 to 23 s each on one H200.", "r²SCAN vibrations in our DFT code, 3 runs (128 to 129 atoms): 13 to 733 s each on one H200.", "search for forms and paths on a learned potential (129 atoms): 1,505 s on 16 vCPUs (Intel Xeon).", "r²SCAN single points on proposed structures in our DFT code (129 atoms): 453 s on 16 vCPUs (AMD EPYC).", "r²SCAN relaxation in our DFT code, 3 runs (129 atoms): 12 to 13 s each on one H200.", "r²SCAN climbing-image elastic band in our DFT code, 2 runs (129 atoms): 794 to 1,359 s each on 16 vCPUs (AMD EPYC).", "r²SCAN vibrations, for some of the atoms, in our DFT code, 5 runs (129 atoms): 9,622 to 19,608 s each on 16 vCPUs (Intel Xeon).", "r²SCAN vibrations, for some of the atoms, in our DFT code, 4 runs (129 atoms): 174 to 193 s each on one H100."]}